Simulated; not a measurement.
{"formula": "BaCa6O(AsO4)4", "space_group": "R-3m", "property": "dielectric response", "method": {"name": "r²SCAN perturbation theory, at 0 K", "program": "dft", "known_error": "In our tests against measurements, in r²SCAN, electronic permittivities of main-group and closed-shell compounds were typically 4% too high (65 crystals)."}, "notes": ["The indices and the reflectance, at normal incidence, hold well below the gap and above the vibrations, and the polarisability is by Clausius and Mossotti's relation. A single permittivity is a mean over directions, and the single index and the reflectance follow from the mean electronic permittivity. The principal indices are listed lowest first, and the birefringence is their spread.", "Tensors have x along a and y in the plane of a and b, and a Born tensor is that of the atom at its site's listed position, with a row for each direction of the field. An element's sites are numbered in the structure's order.", "The listed frequencies are harmonic, at Γ and transverse, with each degenerate set given once, and a negative one is imaginary. Stability away from Γ wasn't calculated.", "The remaining notes are on the crystal's structure and ground state.", "The gap in r²SCAN is typically 20 to 30% too narrow, by our tests."], "caution": "Some of these results are doubtful; see the notes after them.", "values": {"static_permittivity": null, "electronic_permittivity": 3.11, "ionic_permittivity": null, "refractive_index": 1.76, "principal_refractive_indices": [1.759, 1.765, 1.765], "birefringence": 0.006, "reflectance_below_the_gap": 0.076, "electronic_polarisability_Å3_per_formula_unit": 38.8, "static_permittivity_tensor": null, "electronic_permittivity_tensor": [[3.12, 0, 0], [0, 3.12, 0], [0, 0, 3.1]], "born_charges_e": [{"site": "Ba", "mean": 2.87, "tensor": [[3.06, 0, 0], [0, 3.06, 0], [0, 0, 2.47]]}, {"site": "Ca", "mean": 2.44, "tensor": [[2.53, -0.07, -0.14], [-0.07, 2.45, 0.08], [-0.03, 0.02, 2.33]]}, {"site": "As1", "mean": 3.3, "tensor": [[3.41, 0, 0], [0, 3.41, 0], [0, 0, 3.07]]}, {"site": "As2", "mean": 3.27, "tensor": [[3.06, 0, 0], [0, 3.06, 0], [0, 0, 3.69]]}, {"site": "O1", "mean": -2.36, "tensor": [[-2.32, 0, 0], [0, -2.32, 0], [0, 0, -2.43]]}, {"site": "O2", "mean": -1.71, "tensor": [[-1.47, 0, 0], [0, -1.47, 0], [0, 0, -2.18]]}, {"site": "O3", "mean": -1.91, "tensor": [[-1.43, 0, 0], [0, -1.43, 0], [0, 0, -2.86]]}, {"site": "O4", "mean": -1.72, "tensor": [[-2.01, 0.35, -0.17], [0.35, -1.61, 0.1], [-0.11, 0.06, -1.55]]}, {"site": "O5", "mean": -1.78, "tensor": [[-2.23, 0.42, 0.2], [0.42, -1.75, -0.12], [0.33, -0.19, -1.37]]}], "infrared_active_frequencies_cm-1": [-8, 76, 84, 122, 136, 138, 182, 217, 240, 251, 278, 310, 324, 351, 372, 384, 408, 420, 430, 785, 809, 819, 857, 879, 886], "permittivity_that_each_adds": null, "other_optical_frequencies_cm-1": [43, 46, 89, 112, 124, 135, 138, 143, 165, 170, 197, 229, 242, 286, 293, 294, 298, 333, 364, 375, 427, 443, 465, 788, 810, 820, 836, 876, 877], "highest_polar_longitudinal_frequency_cm-1": 920}, "structure": {"cell": {"a": 7.249, "c": 25.952}, "sites": [["Ba", "3a", 0, 0, 0], ["Ca", "18h", 0.1535, 0.8465, 0.4373], ["As", "6c", 0, 0, 0.1343], ["As", "6c", 0, 0, 0.3171], ["O", "3b", 0, 0, 0.5], ["O", "6c", 0, 0, 0.1995], ["O", "6c", 0, 0, 0.383], ["O", "18h", 0.1252, 0.8748, 0.707], ["O", "18h", 0.1277, 0.8723, 0.116]], "relaxed_in": "r²SCAN", "starting_structure": "a guess, made by putting other elements into another crystal's structure, and relaxing or resizing it with learned potentials"}, "ground_state": {"method": "r²SCAN", "program": "dft", "energy_above_hull_meV_per_atom": 0, "magnetic_order": "none"}, "notes_on_the_results": {"notes": ["The static permittivity is too unsure to count as a result. A polar vibration, at 8i cm⁻¹, is too near zero to tell whether the crystal would distort, since for such a vibration a real frequency under 28 cm⁻¹ can't be told from an imaginary one. From the electrons and the real vibrations alone, the static permittivity would be 10.3 in the plane of a and b and 18.4 along c, with a mean of 13.0. That leaves out a polar vibration that came out imaginary or at zero, so a real crystal's value may be far higher for a field along that vibration's dipole.", "The lowest optical vibration's kinetic energy is 71% O, 13% Ca and 13% Ba, and the highest one's 91% O.", "By site, the lowest vibration's kinetic energy is 58% O5, 13% Ca and 13% Ba.", "The structure's symmetry forbids piezoelectricity."]}, "run_times": {"this_property": ["r²SCAN DFPT Γ-point phonons, permittivity and Born charges with their ground state (28 atoms, 25 k-points, further k-points of its own for the field's response): 63 s on 16 vCPUs (AMD EPYC)."]}}